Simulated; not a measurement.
{"reaction": "TiCl4 + Si2H6 → TiHCl3 + SiH3SiH2Cl", "what": "Exchange of ligands in the gas: Cl on Ti changes places with H on the Si of Si2H6.", "about": "One reaction of two uncharged molecules in the gas. The first is a precursor for atomic layer or chemical vapour deposition, a fragment of one or the product of its earlier exchanges, and the other a co-reactant, etchant, by-product or radical that it may meet. Such reactions run where doses overlap, and are only analogues of those on a surface. The reaction was listed by rule, so the same pair may react faster in another way, and its molecules may never have been made. Each is taken as a monomer, though some, such as BH3 and many of Al's, dimerise. Formulas show which atoms are joined, and no multiple bonds.", "method": {"program": "PySCF 2.15.1, in Gaussian basis sets with density fitting. Elements beyond Kr have scalar-relativistic core potentials, and lighter ones no relativity.", "search": "The learned potential OrbMol-v2 searched each molecule's shapes, conformers and spins. It sought the path from random guesses with the bonds half made, and by drawing the free molecules together, and followed each saddle down on both sides. Isomers of one complex are taken to interconvert freely.", "structures": "The lowest few forms of each molecule and the lowest path's saddles were relaxed in ωB97X-D3(BJ), in def2-TZVP with def2-SVP on C and H. So were that path's intermediates, and the reactants' complex and the deepest one where the potential binds them by over 34 kJ/mol, in one whole spin. That functional also gave the harmonic vibrations (by finite differences), the dipoles, the Mayer bond orders and the Hirshfeld charges, whose free atoms are spherical, spin-restricted Hartree–Fock ones.", "energies": "Single points on those structures in def2-TZVPD, with no counterpoise correction. ωB97M-V is the main method, and each molecule has the spin that is lowest in it. Open shells are unrestricted, and so is a singlet saddle, pair's complex or molecule with a partly filled d shell, where ωB97X-D3(BJ) finds that lower. Those states were tested for stability only in that functional, from which the others start. The d⁰ molecules of Cr, Ru and Os were tested too, unless a doubt says otherwise, but are taken as open shells only where all four functionals prefer that by 8 kJ/mol or more, since exact exchange favours it. Other singlet molecules are restricted and untested. r²SCAN has no exact exchange, and usually puts barriers too low. Spin–orbit coupling is left out, but for the levels of free O, OH and halogen atoms, which are from separate first-order PBE0 runs in our DFT code.", "CCSD(T)": "On restricted Hartree–Fock orbitals with a frozen core, in def2-TZVPP, plus MP2's change on going to def2-QZVPP. It isn't extrapolated to a complete basis. Transition metals' outer s and p shells, and the d shells of Ga to Br and In to I, are correlated in these valence bases with no counterpoise correction, which overbinds their saddles and complexes (by up to 26 kJ/mol, or 39%, in a few tests in MP2).", "thermal_terms": "Ideal gases at 1 bar, of rigid rotors with unscaled harmonic vibrations, each in one conformer. The entropy of modes under about 100 cm⁻¹ is damped by Grimme's formula. All the methods share these terms.", "rates": "Transition-state theory from the free reactants over each saddle, with Eckart's tunnelling. That is in series with their meeting, as hard spheres 5 Å across, and with the products' parting, by detailed balance with such a meeting (or for a single product, with its falling apart at kT/h). They're forward rates, in the limit of high pressure, with any complex in a steady state. An error of 10 kJ/mol changes one eightfold at 300 °C. The shared entropies' error can be tenfold too, and isn't in the spread."}, "known_errors": ["Against measurements on small molecules, ωB97M-V missed three of our five marks. Its reaction enthalpies are off by 7 kJ/mol on average (8%) in 27 cases with no transition metal, which passed, and by 20 (24%) in 14 with one, which missed. Its 16 rates of abstraction are off threefold on average, which passed. Its 12 other rates are off twentyfold, and their changes between like cases by 106%, which missed. The worst are its only two of transition metals: Ti(NMe2)4 with NH3 is ten million times too slow, for no known reason, and Fe(CO)4 with H2, which changes spin, 20,000 times too fast. Its 20 activation energies are off by 7 kJ/mol (42%), which missed. In that order CCSD(T), which lacks that Ti case, is off by 6%, 16%, elevenfold, eightfold and 21%. Four more cases have no calculated rate. Nearly all the rates are of silanes and germanes, and none is of Mo, W, Ru, Rh or Ir, nor of an exchange between centres, a silylation, an addition to an oxo or a transfer of O.", "In 47 random cases with a rate, most of them small, a separate search from other random starts gave one over ten times higher in 1 (2%), by 300,000 times, and over ten times lower in 2.", "DFT refines only the potential's lowest saddle for a stage, unless that fails. "], "molecules": {"TiCl4": {"spin": "singlet", "reacting_bonds": ["Ti–Cl 2.16 Å, order 1.20"], "dipole_D": 0.0, "symmetry_number": 12}, "Si2H6": {"spin": "singlet", "reacting_bonds": ["Si–H 1.49 Å, order 0.95"], "charges_e": ["Si +0.20"], "dipole_D": 0.0, "symmetry_number": 6}, "TiHCl3": {"spin": "singlet", "reacting_bonds": ["Ti–H 1.65 Å, order 0.97"], "dipole_D": 0.0, "symmetry_number": 3}, "SiH3SiH2Cl": {"spin": "singlet", "reacting_bonds": ["Si–Cl 2.06 Å, order 1.11"], "charges_e": ["Si +0.25"], "dipole_D": 1.44, "symmetry_number": 1}}, "reaction_enthalpy_at_298_K_kJ_mol": {"ωB97M-V": 74.5, "PW6B95-D3(BJ)": 88.0, "PBE0-D3(BJ)": 89.1, "r²SCAN-D4": 101.0, "CCSD(T)": 89.5, "range": "26.5 kJ/mol, 30% of their mean size", "signs": "agree"}, "of_which_zero_point_kJ_mol": -1.7, "reaction_entropy_at_298_K_J_mol_K": 32.2, "ωB97M-V_reaction_free_energy_at_1_bar_kJ_mol": {"100 °C": 62.5, "200 °C": 59.5, "300 °C": 56.4, "400 °C": 53.4}, "paths": [{"whole_spin": "singlet", "tries": 192, "path": "The lowest found. A lower one may exist.", "stages": [{"saddle_between": "the reactants' complex and the products' complex, by descents in DFT", "imaginary_mode_cm-1": "248i", "enthalpy_over_the_free_reactants_at_298_K_kJ_mol": {"ωB97M-V": 119.3, "PW6B95-D3(BJ)": 110.1, "PBE0-D3(BJ)": 107.1, "r²SCAN-D4": 116.2, "CCSD(T)": 120.6, "range": "13.5 kJ/mol, 12% of their mean size", "signs": "agree"}, "of_which_zero_point_kJ_mol": 3.8, "entropy_at_298_K_J_mol_K": -137.4, "parting": ["Ti–Cl 2.36 Å, order 0.70", "Si–H 1.67 Å, order 0.40"], "forming": ["Ti–H 1.77 Å, order 0.51", "Si–Cl 2.35 Å, order 0.59"], "other_bonds_between_the_two": ["Ti–Si 3.13 Å, order 0.21"], "charge_on_the_first_reactants_atoms_e": 0.01, "structure_Å": "Ti 0.00 0.00 0.00; Cl -0.36 2.11 -0.49; Cl -0.05 -0.46 -2.32; Cl 1.87 -0.01 1.09; Cl -1.68 -0.61 1.22; Si -1.56 -3.71 -0.98; H -1.52 -3.99 0.48; H -1.71 -4.98 -1.73; H -2.70 -2.81 -1.29; Si 0.41 -2.65 -1.61; H 0.67 -2.91 -3.06; H 0.30 -1.73 -0.22; H 1.66 -3.15 -0.97"}]}], "rates": {"°C": [100, 200, 300, 400], "log10_rate_constant_cm3_per_molecule_and_s": {"ωB97M-V": [-30.4, -26.8, -24.5, -22.8], "PW6B95-D3(BJ)": [-29.1, -25.8, -23.6, -22.1], "PBE0-D3(BJ)": [-28.7, -25.5, -23.3, -21.8], "r²SCAN-D4": [-30.0, -26.5, -24.2, -22.5], "CCSD(T)": [-30.6, -27.0, -24.6, -22.9], "range": [1.9, 1.5, 1.3, 1.1]}, "ωB97M-V_log10_chance_per_collision": [-20.9, -17.4, -15.1, -13.4], "ωB97M-V_limited_at_300_°C_by": "a saddle", "ωB97M-V_tunnelling_factor_at_the_highest_saddle": [1.0, 1.0, 1.0, 1.0]}, "run_times": ["search over shapes, conformers and spins, with the learned potential OrbMol-v2, 4 runs (5 to 8 atoms): 12 to 32 s each on 4 vCPUs (AMD EPYC, Intel Xeon).", "ωB97X-D3(BJ) relaxations and vibrations, and single points in four functionals, in PySCF, 2 runs (5 atoms): 83 to 186 s each on 8 vCPUs (AMD EPYC).", "ωB97X-D3(BJ) relaxations and vibrations, and single points in four functionals, in PySCF, 2 runs (8 atoms): 60 to 114 s each on 4 vCPUs (AMD EPYC, Intel Xeon).", "search for a reaction's path, with the learned potential OrbMol-v2, 2 runs (13 atoms): 252 to 590 s each on 16 vCPUs (AMD EPYC).", "ωB97X-D3(BJ) saddle search and vibrations, and single points in four functionals, in PySCF (13 atoms): 2,974 s on 8 vCPUs (AMD EPYC).", "CCSD(T) in a triple-zeta basis, and MP2 in that and a quadruple-zeta one, in PySCF (13 atoms): 3,497 s on 16 vCPUs (Intel Xeon).", "CCSD(T) in a triple-zeta basis, and MP2 in that and a quadruple-zeta one, in PySCF, 2 runs (5 atoms): 206 to 423 s each on 8 vCPUs (AMD EPYC, Intel Xeon).", "CCSD(T) in a triple-zeta basis, and MP2 in that and a quadruple-zeta one, in PySCF, 2 runs (8 atoms): 59 to 179 s each on 4 vCPUs (AMD EPYC)."]}